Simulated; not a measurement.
{"formula": "Gd6BCl12", "space_group": "R-3", "property": "Bader charges", "method": {"name": "r²SCAN+rVV10, with Bader's analysis of the density", "program": "our DFT code", "known_error": "In our tests on over 100 crystals, our DFT code's and VASP's mean charges of an element differed by 0.01 e in the median, and by about 0.3 e at most, in perchlorates, where our DFT code's match a calculation with all the electrons."}, "notes": ["A Bader charge is not an oxidation state: in a salt it's usually smaller, and in an alloy it also counts how the atoms share the space.", "Our own script averages the atoms' charges, and gives any maximum of the density on a bond between two like atoms of a non-metal or metalloid to those atoms.", "The remaining notes are on the crystal's structure and ground state.", "r²SCAN+rVV10 can choose the wrong magnetic order, or give one to a crystal that really has none."], "caution": "The crystal's structure or ground state is in some doubt; see the notes after the results.", "structure": {"cell": {"a": 14.123, "c": 8.905}, "sites": [["Gd", "18f", 0.0421, 0.1646, 0.8219], ["B", "3a", 0, 0, 0], ["Cl", "18f", 0.0313, 0.5865, 0.6643], ["Cl", "18f", 0.048, 0.1859, 0.3408]], "relaxed_in": "r²SCAN+rVV10", "starting_structure": "a guess, made by putting other elements into another crystal's structure, and relaxing or resizing it with learned potentials"}, "values": {"mean_charges_e": {"Gd": 1.86, "B": -2.28, "Cl": -0.74}, "mean_basin_volumes_Å3": {"Gd": 17.3, "B": 23.8, "Cl": 31.8}}, "ground_state": {"method": "r²SCAN+rVV10", "program": "our DFT code", "energy_above_hull_meV_per_atom": 21, "magnetic_order": "ferromagnetic", "kind_of_order_is_decided_in_this_method": false}, "notes_on_the_results": {"notes": ["The remaining notes are on the crystal's structure and ground state.", "The magnetic order is undecided, since the lowest states are too close to rank with confidence.", "The gap depends on the order: in r²SCAN+rVV10 and on the same k-points, another state, with opposed spins and no net moment, has a gap that is 0.09 eV wider.", "In r²SCAN+rVV10, a gap as narrow as this crystal's is often half the real one, or less."]}, "run_times": {"this_property": ["Our DFT code, r²SCAN+rVV10 single point with Bader charges (19 atoms, 128 k-points, spin-polarised): 60 s on 16 vCPUs (AMD EPYC)."]}}